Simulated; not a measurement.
{"formula": "SbB2O4F", "space_group": "P3_2", "property": "elastic stiffness", "method": {"name": "r²SCAN, from the stresses under strains of about 1% with the atoms relaxed, at 0 K", "program": "dft", "known_error": "In our tests of r²SCAN on semiconductors and insulators without moments, the bulk modulus was typically 6% from the measured one (167 crystals), and the shear modulus 4%, mostly too high (57)."}, "notes": ["The constants are the independent ones, in Voigt's notation, with x along a and y in the plane of a and b.", "The first three moduli are a polycrystal's, as Hill's means of Reuss's and Voigt's bounds, and they give the sound speeds and the Debye temperature. The hydrostatic bulk modulus is a single crystal's, in the limit of zero pressure. The minimum conductivity is Cahill's estimate of what vibrations alone would carry in the same solid fully disordered, at high temperature, and isn't the crystal's.", "An elastically stable crystal can still have unstable vibrations.", "The values leave out spin–orbit coupling.", "The remaining notes are on the crystal's structure and ground state.", "The gap in r²SCAN is typically 20 to 30% too narrow, by our tests.", "With spin–orbit coupling a gap in r²SCAN is usually too narrow, so it needn't be nearer the real one than the gap without."], "structure": {"cell": {"a": 6.771, "c": 6.382}, "sites": [["Sb", "3a", 0.0338, 0.2754, 0], ["B", "3a", 0.0331, 0.3039, 0.4401], ["B", "3a", 0.5434, 0.3077, 0.993], ["O", "3a", 0.0711, 0.9003, 0.6349], ["O", "3a", 0.3132, 0.1435, 0.9247], ["O", "3a", 0.4546, 0.0521, 0.6129], ["O", "3a", 0.5547, 0.2884, 0.2202], ["F", "3a", 0.2252, 0.4737, 0.5441]], "relaxed_in": "r²SCAN", "starting_structure": "a guess, made by putting other elements into another crystal's structure, and relaxing or resizing it with learned potentials"}, "values": {"bulk_modulus_GPa": 78.4, "shear_modulus_GPa": 54.3, "young_modulus_GPa": 132, "poisson_ratio": 0.22, "elastically_stable": true, "elastic_constants_GPa": {"C11": 137, "C12": 33.3, "C13": 41.7, "C33": 217, "C44": 51.8, "C14": -3.3, "C15": -10.1}, "density_g_per_cm3": 4.45, "hydrostatic_bulk_modulus_GPa": 76.5, "bulk_modulus_bounds_GPa": [76.5, 80.4], "shear_modulus_bounds_GPa": [52.6, 56.0], "universal_anisotropy_index": 0.37, "bulk_over_shear_modulus": 1.44, "young_moduli_along_x_y_z_GPa": [121, 121, 196], "linear_compressibilities_along_x_y_z_per_TPa": [5.24, 5.24, 2.6], "longitudinal_sound_speed_km_per_s": 5.82, "transverse_sound_speed_km_per_s": 3.49, "mean_sound_speed_km_per_s": 3.86, "debye_temperature_K": 524, "minimum_lattice_thermal_conductivity_W_per_m_K": 1.5}, "ground_state": {"method": "r²SCAN", "program": "dft", "energy_above_hull_meV_per_atom": 8, "magnetic_order": "none"}, "run_times": {"this_property": ["r²SCAN relaxation in a fixed cell for the elastic constants, 5 runs (24 atoms, 96 k-points): from 11 s (4 steps) to 46 s (6 steps) on 16 vCPUs (AMD EPYC), summing to 3.0 min."]}}